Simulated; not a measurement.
{"formula": "Mn3NiAs4", "space_group": "P2/m", "property": "a calculation that gave no result", "of": {"calculation": "magnetocrystalline anisotropy", "settings": {"functional": "r2SCAN", "self-consistent": false}}, "method": {"name": "magnetocrystalline anisotropy, for the crystal as relaxed in r²SCAN", "program": "dft"}, "notes": ["The remaining notes are on the crystal's structure and ground state.", "r²SCAN can give a metal moments that are too large, or that the real one lacks, and can choose the wrong order.", "r²SCAN's large moments on Mn made several metals' volumes over 5% too large in our tests."], "caution": "The crystal's structure or ground state is in some doubt; see the notes after the results.", "structure": {"cell": {"a": 5.549, "b": 3.669, "c": 6.358, "beta": 90.31}, "sites": [["Mn", "1a", 0, 0, 0], ["Mn", "1d", 0.5, 0, 0], ["Mn", "1f", 0, 0.5, 0.5], ["Ni", "1h", 0.5, 0.5, 0.5], ["As", "2m", 0.2657, 0, 0.6623], ["As", "2n", 0.2588, 0.5, 0.1722]], "relaxed_in": "r²SCAN", "starting_structure": "a guess, made by putting other elements into another crystal's structure, and relaxing or resizing it with learned potentials"}, "ground_state": {"method": "r²SCAN", "program": "dft", "energy_above_hull_meV_per_atom": 53, "magnetic_order": "ferrimagnetic", "kind_of_order_is_decided_in_this_method": false}, "notes_on_the_results": {"notes": ["The anisotropy is not settled, since the spins' response to spin–orbit coupling comes out unstable. An unstable response may be the method's fault, or the calculated collinear order may be no minimum.", "The remaining notes are on the crystal's structure and ground state.", "The magnetic order is undecided, since the lowest states are too close to rank with confidence."]}, "run_times": {"this_calculation": ["r²SCAN single point with force-theorem magnetic anisotropy, stopped by an error, 3 runs (8 atoms, 300 k-points, spin-polarised): 57 s to 1.8 min each on 16 vCPUs (AMD EPYC), summing to 3.9 min."]}}